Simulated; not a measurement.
{"series": "Wet etching by H₂F₃⁻, with 3 further water molecules: Si(SiH₃)–SiH₃, with H or OH on the centre", "what_changes": "the number of OH groups on the centre", "about": "These values are gathered from the members' own records, and the series may have further members that aren't given here. A pair of members is compared in the methods that have both. The methods disagree on it if two put it in opposite orders, each by more than any stated margin, and it's otherwise too close to tell if one is within that margin. Signs are counted likewise. A percentage is null where the mean size is within the margin. Agreement between methods doesn't show that they're right.", "quantities": [{"quantity": "the free-energy barrier at 25 °C, in kJ/mol, as the largest rise from the separate reactants, their complex or an intermediate", "methods_and_checks": ["Each cluster is a free molecule, whose name gives the bond that breaks after a dash, or as atoms 1 and 2 of its SMILES, and one step's rate isn't a film's etch rate. The functionals' values are def2-TZVPD single points by PySCF 2.15.1, in SMD water unless another continuum is named, on B3LYP-D4's structures, which a learned potential proposed, and with B3LYP-D4's vibrations. Any CCSD(T) is Psi4 1.11's DLPNO, with MP2's correction to the basis limit and ωB97M-V's solvation. The separate reactants are the cluster alone, and the etchant with its waters, each at 1 mol/L but for water, which is pure. Every method's barrier is along the path whose top is the lowest found by ωB97M-V, though it may start from a minimum beside that path, and every method's highest free energy is on that same path, which needn't be the lowest by the other methods. These calculations missed their check against measurements. ωB97M-V's barriers are 13 kJ/mol (17%) off on average for molecules in water, and order 49 of 53 clearly different pairs rightly, but its differences are about as far off as the measured ones are large. Against films' etch rates it's 27 kJ/mol (30%) off for Si, Ge and their compounds, and 44 (54%) too low for metals' oxides. It orders only 24 of 35 clear pairs of films rightly, and wrongly makes nitride faster than silica in dilute HF, and Ge slower than Si in H₂O₂."], "members": [{"member": "SiH₂(SiH₃)–SiH₃", "note": "Associative.", "ωB97M-V": 100.3, "PBE0-D3(BJ)": 107.0, "r²SCAN-D4": 97.1, "LC-ωPBE-D3(BJ)": 115.8, "CCSD(T)": 117.5, "ωB97M-V in C-PCM": 107.3}, {"member": "Si(SiH₃)(OH)₂–SiH₃", "note": "Associative.", "ωB97M-V": 48.4, "PBE0-D3(BJ)": 54.1, "r²SCAN-D4": 44.5, "LC-ωPBE-D3(BJ)": 72.3, "ωB97M-V in C-PCM": 51.4}], "agreement": {"margin": 4.0, "all methods": {"on_each_member's_sign": {"agree": 2, "disagree": 0}, "on_each_pair's_order": {"agree": 1, "disagree": 0}}, "PBE0-D3(BJ) against ωB97M-V": {"on_each_member's_sign": {"agree": 2, "disagree": 0}, "on_each_pair's_order": {"agree": 1, "disagree": 0}, "mean_difference": 6.2, "mean_absolute_difference_as_percent_of_the_mean_size": 8.3, "mean_absolute_difference_in_changes_between_members_as_percent_of_their_mean_size": 1.9}, "r²SCAN-D4 against ωB97M-V": {"on_each_member's_sign": {"agree": 2, "disagree": 0}, "on_each_pair's_order": {"agree": 1, "disagree": 0}, "mean_difference": -3.55, "mean_absolute_difference_as_percent_of_the_mean_size": 4.8, "mean_absolute_difference_in_changes_between_members_as_percent_of_their_mean_size": 1.3}, "LC-ωPBE-D3(BJ) against ωB97M-V": {"on_each_member's_sign": {"agree": 2, "disagree": 0}, "on_each_pair's_order": {"agree": 1, "disagree": 0}, "mean_difference": 19.7, "mean_absolute_difference_as_percent_of_the_mean_size": 26.5, "mean_absolute_difference_in_changes_between_members_as_percent_of_their_mean_size": 16.2}, "ωB97M-V in C-PCM against ωB97M-V": {"on_each_member's_sign": {"agree": 2, "disagree": 0}, "on_each_pair's_order": {"agree": 1, "disagree": 0}, "mean_difference": 5.0, "mean_absolute_difference_as_percent_of_the_mean_size": 6.7, "mean_absolute_difference_in_changes_between_members_as_percent_of_their_mean_size": 7.7}}}, {"quantity": "the path's highest free energy above the separate reactants at 25 °C, in kJ/mol", "methods_and_checks": ["Each cluster is a free molecule, whose name gives the bond that breaks after a dash, or as atoms 1 and 2 of its SMILES, and one step's rate isn't a film's etch rate. The functionals' values are def2-TZVPD single points by PySCF 2.15.1, in SMD water unless another continuum is named, on B3LYP-D4's structures, which a learned potential proposed, and with B3LYP-D4's vibrations. Any CCSD(T) is Psi4 1.11's DLPNO, with MP2's correction to the basis limit and ωB97M-V's solvation. The separate reactants are the cluster alone, and the etchant with its waters, each at 1 mol/L but for water, which is pure. Every method's barrier is along the path whose top is the lowest found by ωB97M-V, though it may start from a minimum beside that path, and every method's highest free energy is on that same path, which needn't be the lowest by the other methods. These calculations missed their check against measurements. ωB97M-V's barriers are 13 kJ/mol (17%) off on average for molecules in water, and order 49 of 53 clearly different pairs rightly, but its differences are about as far off as the measured ones are large. Against films' etch rates it's 27 kJ/mol (30%) off for Si, Ge and their compounds, and 44 (54%) too low for metals' oxides. It orders only 24 of 35 clear pairs of films rightly, and wrongly makes nitride faster than silica in dilute HF, and Ge slower than Si in H₂O₂."], "members": [{"member": "SiH₂(SiH₃)–SiH₃", "ωB97M-V": 100.3, "PBE0-D3(BJ)": 107.0, "r²SCAN-D4": 97.1, "LC-ωPBE-D3(BJ)": 115.8, "CCSD(T)": 117.5, "ωB97M-V in C-PCM": 107.3}, {"member": "Si(SiH₃)(OH)₂–SiH₃", "ωB97M-V": 48.4, "PBE0-D3(BJ)": 54.1, "r²SCAN-D4": 44.5, "LC-ωPBE-D3(BJ)": 72.3, "ωB97M-V in C-PCM": 51.4}], "agreement": {"margin": 4.0, "all methods": {"on_each_member's_sign": {"agree": 2, "disagree": 0}, "on_each_pair's_order": {"agree": 1, "disagree": 0}}, "PBE0-D3(BJ) against ωB97M-V": {"on_each_member's_sign": {"agree": 2, "disagree": 0}, "on_each_pair's_order": {"agree": 1, "disagree": 0}, "mean_difference": 6.2, "mean_absolute_difference_as_percent_of_the_mean_size": 8.3, "mean_absolute_difference_in_changes_between_members_as_percent_of_their_mean_size": 1.9}, "r²SCAN-D4 against ωB97M-V": {"on_each_member's_sign": {"agree": 2, "disagree": 0}, "on_each_pair's_order": {"agree": 1, "disagree": 0}, "mean_difference": -3.55, "mean_absolute_difference_as_percent_of_the_mean_size": 4.8, "mean_absolute_difference_in_changes_between_members_as_percent_of_their_mean_size": 1.3}, "LC-ωPBE-D3(BJ) against ωB97M-V": {"on_each_member's_sign": {"agree": 2, "disagree": 0}, "on_each_pair's_order": {"agree": 1, "disagree": 0}, "mean_difference": 19.7, "mean_absolute_difference_as_percent_of_the_mean_size": 26.5, "mean_absolute_difference_in_changes_between_members_as_percent_of_their_mean_size": 16.2}, "ωB97M-V in C-PCM against ωB97M-V": {"on_each_member's_sign": {"agree": 2, "disagree": 0}, "on_each_pair's_order": {"agree": 1, "disagree": 0}, "mean_difference": 5.0, "mean_absolute_difference_as_percent_of_the_mean_size": 6.7, "mean_absolute_difference_in_changes_between_members_as_percent_of_their_mean_size": 7.7}}}]}